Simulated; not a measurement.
{"material": "amorphous Al₅₉Si₄₁ oxide", "family": "silicate, aluminate and oxynitride glasses", "design": {"Al": 59, "Mg": 0, "Sr": 0, "La": 0, "Y": 0, "Sc": 0, "Ta": 0, "Ti": 0, "nitrogen": 0}, "nominal_atomic_percent": {"Al": 21.81, "Si": 15.16, "O": 63.03}, "method": "One small cell of this glass, which a learned potential quenched from the melt. r²SCAN in the DFT code relaxed the atoms without spin, in a cell whose volume the potential had set, and HSE06 was run on the result. A gap lies between a cell's highest filled and lowest empty levels at Γ, so tail and defect states count. The formation energy is from the elements' crystals and O₂ and N₂ molecules, with no correction. The quench is many orders of magnitude faster than any real melt's, and the glass has no hydrogen or pores, so a deposited film may be denser or lighter. This composition may crystallise or unmix when it is really melted.", "check_against_measurements": "None of these values has been checked against measurements.", "atoms_in_the_cell": {"Al": 18, "O": 51, "Si": 12}, "shows_crystalline_order": false, "formation_energy_ev_per_atom": -3.016, "r2scan_gap_ev": 4.725, "hse06_gap_ev": 5.82, "relaxation": {"converged": true, "steps": 8, "energy_change_ev": -0.096, "largest_force_left_ev_per_angstrom": 0.065}, "structure_from_the_learned_potential": {"cubic_cell_side_angstrom": 10.167, "positions_angstrom": {"Al": [[10.101, 1.955, 1.86], [4.995, 3.301, 6.102], [7.604, 6.391, 7.821], [0.571, 3.024, 4.374], [9.361, 7.848, 3.228], [10.053, 9.709, 0.558], [3.731, 2.888, 8.57], [9.939, 5.762, 5.77], [5.201, 9.823, 0.056], [0.408, 7.673, 8.011], [0.217, 6.936, 0.47], [7.982, 3.592, 5.994], [2.817, 5.776, 5.401], [5.958, 6.088, 5.701], [7.303, 7.346, 0.586], [8.518, 4.507, 0.857], [9.135, 2.798, 9.033], [5.86, 2.295, 3.667]], "O": [[6.381, 7.519, 6.741], [2.73, 4.291, 8.546], [1.117, 9.482, 4.462], [2.953, 7.488, 5.175], [9.576, 0.591, 6.086], [0.843, 5.794, 1.639], [6.294, 5.652, 8.764], [8.763, 9.317, 3.955], [2.03, 4.946, 4.073], [0.027, 8.316, 1.698], [1.364, 8.566, 6.941], [9.581, 3.091, 0.615], [9.296, 6.689, 7.22], [5.201, 9.222, 8.601], [5.419, 3.531, 2.549], [9.867, 1.542, 3.658], [6.709, 0.98, 2.951], [3.657, 2.304, 6.88], [8.76, 6.155, 0.159], [8.215, 2.45, 7.315], [7.924, 4.58, 2.486], [9.93, 6.735, 4.401], [8.775, 0.577, 1.31], [6.191, 1.119, 0.343], [0.903, 3.35, 2.649], [7.932, 7.228, 2.409], [1.431, 5.466, 6.587], [4.372, 2.094, 4.638], [6.615, 9.033, 1.05], [9.563, 4.016, 5.291], [6.556, 3.014, 5.166], [6.179, 6.122, 4.025], [7.457, 7.883, 8.947], [3.227, 10.077, 5.726], [1.101, 6.339, 9.039], [3.375, 2.112, 1.685], [7.401, 9.985, 7.302], [4.817, 3.648, 10.117], [4.446, 5.06, 5.86], [6.166, 6.109, 1.218], [5.491, 3.328, 7.862], [1.14, 0.785, 1.047], [9.394, 0.997, 8.831], [3.147, 4.661, 1.69], [0.04, 8.508, 9.48], [2.947, 1.577, 9.362], [7.368, 5.19, 6.426], [7.557, 3.648, 9.686], [1.74, 2.124, 5.204], [0.032, 3.996, 8.297], [3.623, 9.808, 0.788]], "Si": [[2.772, 0.99, 0.664], [2.158, 8.838, 5.579], [3.145, 1.496, 5.562], [6.525, 8.742, 7.865], [1.331, 4.918, 8.205], [1.738, 4.783, 2.47], [6.094, 4.13, 9.149], [9.857, 0.126, 4.556], [7.129, 0.436, 1.497], [8.652, 0.844, 7.377], [4.231, 3.494, 1.503], [6.948, 5.891, 2.65]]}}, "structure_relaxed_by_dft": {"cubic_cell_side_angstrom": 10.167, "positions_angstrom": {"Al": [[10.115, 1.953, 1.854], [4.982, 3.302, 6.089], [7.601, 6.403, 7.829], [0.624, 3.075, 4.361], [9.353, 7.848, 3.245], [10.093, 9.672, 0.6], [3.715, 2.882, 8.559], [9.928, 5.785, 5.781], [5.212, 9.818, 0.06], [0.422, 7.673, 8.024], [0.226, 6.916, 0.482], [7.981, 3.61, 5.961], [2.793, 5.769, 5.402], [5.958, 6.103, 5.694], [7.303, 7.336, 0.607], [8.515, 4.506, 0.868], [9.103, 2.802, 9.022], [5.869, 2.275, 3.658]], "O": [[6.382, 7.524, 6.749], [2.704, 4.276, 8.556], [1.117, 9.498, 4.476], [2.925, 7.476, 5.141], [9.565, 0.612, 6.074], [0.818, 5.76, 1.663], [6.27, 5.658, 8.731], [8.776, 9.333, 3.949], [1.965, 4.878, 4.113], [0.056, 8.284, 1.723], [1.361, 8.558, 6.937], [9.568, 3.081, 0.608], [9.288, 6.703, 7.238], [5.203, 9.239, 8.597], [5.439, 3.511, 2.537], [9.866, 1.567, 3.655], [6.735, 0.979, 2.935], [3.629, 2.332, 6.853], [8.764, 6.151, 0.172], [8.186, 2.464, 7.291], [7.943, 4.589, 2.504], [9.934, 6.759, 4.424], [8.793, 0.552, 1.299], [6.197, 1.11, 0.345], [0.942, 3.319, 2.612], [7.936, 7.214, 2.415], [1.42, 5.492, 6.604], [4.378, 2.077, 4.63], [6.628, 9.027, 1.041], [9.574, 4.03, 5.293], [6.547, 3.029, 5.151], [6.178, 6.098, 4.02], [7.442, 7.883, 8.959], [3.241, 10.059, 5.748], [1.11, 6.335, 9.058], [3.385, 2.136, 1.654], [7.416, 9.975, 7.306], [4.798, 3.667, 10.114], [4.437, 5.069, 5.847], [6.178, 6.086, 1.226], [5.472, 3.318, 7.868], [1.161, 0.784, 1.048], [9.376, 1.021, 8.801], [3.177, 4.7, 1.755], [0.028, 8.497, 9.496], [2.963, 1.548, 9.339], [7.376, 5.204, 6.418], [7.539, 3.663, 9.684], [1.745, 2.093, 5.173], [0.001, 4.012, 8.302], [3.642, 9.806, 0.812]], "Si": [[2.798, 0.991, 0.657], [2.155, 8.834, 5.572], [3.149, 1.48, 5.548], [6.522, 8.745, 7.876], [1.317, 4.924, 8.213], [1.74, 4.773, 2.479], [6.073, 4.15, 9.148], [9.862, 0.143, 4.546], [7.139, 0.425, 1.486], [8.638, 0.865, 7.36], [4.242, 3.516, 1.51], [6.954, 5.889, 2.651]]}}, "run_times": ["a learned potential's quench at 7 K/ps in LAMMPS, 4 melts to a run, 4 runs (403 atoms): 2,763 to 4,296 s each on 4 vCPUs (AMD EPYC, Intel Xeon).", "a learned potential's quench of 6 small cells in LAMMPS (81 atoms): 242 s on 4 vCPUs (AMD EPYC).", "r²SCAN relaxation, 6 runs (81 to 84 atoms): 15 to 86 s each on 16 vCPUs (AMD EPYC, Intel Xeon).", "r²SCAN single point, 6 runs (81 to 84 atoms): 5 to 9 s each on 16 vCPUs (AMD EPYC, Intel Xeon).", "HSE06 single point, 6 runs (81 to 84 atoms): 14 to 52 s each on 16 vCPUs (AMD EPYC, Intel Xeon)."]}